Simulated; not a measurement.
{"formula": "LaCrPoO6", "space_group": "P-31c", "property": "magnetic ground state among collinear orders", "method": {"name": "r²SCAN", "program": "dft", "known_error": "On insulators without a U in our tests, it told rightly whether a magnet has a net moment or is an antiferromagnet in 124 of 135, missed measured ordered moments by 0.4 μB on average, and gave an order to 9 of 22 that really have none."}, "notes": ["The moments are spins alone, and a site's is that within a sphere whose radius is about 0.4 of its atom's shortest bond.", "The values with spin–orbit coupling rest on a further run, with no atom moved and the spins started along c. All the others leave it out.", "Nearly all the compounds of Po from which the hull is built are copies of like elements' compounds, so a missing competing phase is likelier than usual."], "caution": "Some of these results are doubtful; see the notes after them.", "structure": {"cell": {"a": 5.303, "c": 10.411}, "sites": [["La", "2b", 0, 0, 0], ["Cr", "2c", "1/3", "2/3", 0.25], ["Po", "2d", "2/3", "1/3", 0.25], ["O", "12i", -0.0174, 0.3584, 0.6434]], "relaxed_in": "r²SCAN", "starting_structure": "a guess, made by putting other elements into another crystal's structure, with its cell estimated from like compounds, by learned potentials and a fit to DFT's volumes"}, "values": {"magnetic_order": "antiferromagnetic", "kind_of_order_is_decided_in_this_method": true, "net_moment_μB_per_formula_unit": 0.0, "site_moments_μB": {"Cr": [2.14, -2.14]}, "with_spin_orbit": {"sizes_of_spin_moments_μB": {"Cr": 2.15}}, "without_it_on_the_same_k_points": {"sizes_of_spin_moments_μB": {"Cr": 2.14}}, "list_of_orders": [{"order": "the ground state's order (spins opposed in 2/3 of the Cr–Cr pairs at 5.30 Å and 2/3 at 6.05 Å)", "energy_meV_per_magnetic_atom": -63}, {"order": "spins opposed in 2/3 of the Cr–Cr pairs at 5.30 Å and half at 6.05 Å", "energy_meV_per_magnetic_atom": -63}, {"order": "spins opposed in 2/3 of the Cr–Cr pairs at 5.30 Å and 1/3 at 6.05 Å", "energy_meV_per_magnetic_atom": -63}, {"order": "spins opposed in none of the Cr–Cr pairs at 5.30 Å and all at 6.05 Å", "energy_meV_per_magnetic_atom": -0.1}, {"order": "parallel spins", "energy_meV_per_magnetic_atom": 0}]}, "ground_state": {"method": "r²SCAN", "program": "dft", "energy_above_hull_meV_per_atom": 137}, "notes_on_the_results": {"notes": ["By their coarse meshes of k-points, the list's energies can be several meV off.", "Spins are opposed in 2/3 of the Cr–Cr pairs at 5.30 Å and in 2/3 at 6.04 Å. The spins form alternating (110) layers, 2.7 Å apart.", "This is the lowest state found from seven collinear starts. The list's distances and energies, per Cr, are from rougher runs with fewer k-points, on the structure relaxed from parallel spins. With the two compared states relaxed and with the full k-points, this state lies 76 meV per Cr below parallel spins. The list leaves out further states, from −0.1 up.", "By our own fit to the orders' energies, the Cr–Cr pairs at 5.30 Å favour opposed spins, yet this order has 1/3 of them parallel. So a non-collinear order, which this search leaves out, is likely to be lower.", "The ground state's band edges weren't searched for again with spin–orbit coupling, so its gap with that may be too wide.", "Without a U, the gap in r²SCAN of a compound with moments on an open d shell can be several times too narrow."]}}